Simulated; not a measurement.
{"formula": "Y2As4O9", "space_group": "P-1", "property": "phonon spectrum", "method": {"name": "harmonic phonons by finite displacements in r²SCAN", "program": "The DFT code for the forces and phonopy 4.13 for the interpolation, with our own scripts for the force constants and sums", "known_error": "In our tests of r²SCAN on insulators without moments, the highest optical frequency at Γ, without any longitudinal shift, was typically 1.3% from the measured one (91 crystals) and the entropy at 298 K 1.2% (62), with nine in ten within about 6 and 4%, but one soft polar mode was 30% too low."}, "notes": ["The force constants are from frozen waves at 8 distinct wavevectors, on a superlattice that is at least 13 Å across.", "The LO–TO splitting is from Born charges and ε∞ found by perturbation theory with r²SCAN.", "The optical frequencies at Γ are without the shift of the longitudinal modes.", "The sums over the modes are given whether or not the crystal survives to each temperature, and leave out anharmonicity and thermal expansion.", "An instability between the calculated wavevectors could be missed, as could a weak one to a uniform strain.", "The Debye temperature is that of a Debye spectrum with the same mean frequency, and can lie far from the usual one, which rests on the sound waves.", "The dispersion's lines are in the reciprocal axes of the conventional cell, and run from Γ up to the wave that doubles the primitive cell. A point with * is interpolated, which is least sure for the lowest branches, and can make a real mode imaginary. At ζ = 0 the longitudinal modes have their shift for that direction.", "Wavevectors q are in the reciprocal axes of the conventional cell.", "The remaining notes are on the crystal's structure and ground state.", "The gap in r²SCAN is typically 20 to 30% too narrow, by our tests."], "values": {"has_imaginary_modes": false, "highest_frequency_cm-1": 857, "optical_frequencies_at_gamma_cm-1": [27, 59, 73, 87, 87, 92, 97, 102, 104, 112, 121, 122, 126, 127, 140, 140, 142, 144, 148, 151, 156, 159, 168, 169, 184, 184, 190, 201, 204, 204, 212, 214, 228, 232, 236, 240, 247, 248, 262, 264, 265, 276, 279, 287, 288, 300, 317, 325, 325, 339, 342, 354, 367, 368, 384, 395, 406, 410, 419, 429, 445, 448, 457, 488, 489, 509, 524, 541, 553, 592, 596, 602, 614, 635, 636, 658, 668, 684, 697, 778, 782, 791, 804, 808, 811, 823, 845], "highest_longitudinal_frequency_at_gamma_cm-1": 857, "frequencies_at_zone_boundary_cm-1": {"q = (0, 0, 1/2)": [24, 25, 32, 48, 60, 67, 81, 85, 94, 99, 100, 111, 116, 121, 122, 130, 131, 135, 136, 144, 144, 148, 157, 158, 159, 165, 166, 176, 188, 192, 199, 201, 206, 208, 215, 230, 232, 235, 246, 248, 249, 254, 266, 270, 279, 281, 291, 297, 309, 315, 316, 328, 343, 347, 348, 365, 373, 385, 396, 406, 416, 418, 430, 448, 449, 453, 487, 510, 514, 522, 547, 553, 592, 596, 606, 623, 642, 653, 674, 679, 679, 726, 777, 793, 796, 798, 809, 812, 839, 847], "q = (0, 1/2, 0)": [35, 40, 55, 60, 64, 72, 73, 80, 92, 95, 102, 105, 112, 113, 122, 127, 128, 130, 136, 139, 142, 154, 165, 167, 169, 172, 178, 180, 185, 186, 195, 201, 203, 209, 216, 221, 228, 238, 241, 244, 251, 254, 262, 270, 281, 284, 289, 294, 312, 318, 327, 333, 339, 347, 351, 355, 370, 397, 404, 409, 423, 434, 444, 450, 452, 462, 491, 492, 514, 525, 543, 556, 589, 596, 600, 626, 629, 662, 672, 675, 698, 710, 767, 787, 801, 802, 808, 817, 831, 840], "q = (0, 1/2, 1/2)": [35, 38, 49, 63, 66, 78, 79, 91, 92, 94, 101, 103, 116, 116, 121, 126, 128, 131, 135, 140, 145, 151, 160, 168, 169, 171, 177, 179, 182, 188, 194, 202, 209, 212, 215, 220, 223, 237, 238, 244, 248, 251, 261, 269, 279, 283, 291, 297, 307, 316, 328, 336, 344, 344, 354, 357, 367, 395, 396, 416, 423, 430, 440, 451, 455, 457, 488, 498, 514, 525, 544, 554, 589, 595, 602, 614, 644, 647, 668, 686, 703, 715, 769, 788, 793, 807, 814, 820, 825, 841], "q = (1/2, 0, 1/2)": [41, 45, 57, 63, 72, 76, 89, 92, 96, 98, 105, 111, 114, 119, 125, 127, 132, 137, 140, 145, 148, 150, 157, 162, 163, 166, 171, 181, 187, 189, 194, 199, 204, 210, 213, 222, 231, 231, 238, 250, 253, 257, 267, 276, 276, 280, 293, 303, 307, 311, 323, 327, 336, 349, 359, 365, 373, 390, 392, 411, 416, 417, 428, 443, 448, 470, 485, 488, 521, 522, 552, 564, 587, 594, 595, 617, 638, 648, 666, 672, 696, 710, 774, 788, 793, 808, 820, 821, 842, 846], "q = (1/2, 0, 0)": [42, 50, 60, 67, 71, 78, 86, 93, 94, 101, 102, 110, 114, 121, 122, 123, 131, 133, 138, 140, 147, 152, 158, 162, 163, 168, 173, 184, 184, 186, 190, 200, 206, 206, 219, 220, 223, 234, 246, 250, 255, 256, 266, 277, 279, 283, 291, 297, 311, 316, 323, 332, 341, 342, 359, 363, 379, 386, 395, 412, 412, 418, 428, 440, 455, 466, 480, 490, 519, 522, 550, 566, 586, 592, 601, 631, 637, 643, 648, 661, 699, 726, 768, 784, 795, 810, 819, 821, 838, 853], "q = (1/2, 1/2, 0)": [47, 53, 58, 61, 76, 84, 85, 87, 93, 104, 108, 115, 116, 125, 125, 128, 128, 133, 139, 140, 148, 149, 156, 161, 165, 171, 174, 181, 182, 187, 194, 199, 206, 208, 214, 225, 226, 236, 237, 245, 246, 251, 258, 267, 283, 287, 288, 301, 302, 311, 329, 335, 339, 346, 357, 367, 369, 394, 401, 417, 421, 429, 439, 446, 447, 466, 487, 488, 509, 514, 546, 566, 584, 591, 596, 623, 640, 642, 657, 678, 714, 723, 762, 790, 797, 803, 824, 826, 833, 836], "q = (1/2, 1/2, 1/2)": [50, 53, 57, 66, 72, 83, 88, 92, 95, 95, 103, 106, 120, 121, 128, 132, 133, 136, 137, 143, 149, 150, 162, 163, 164, 169, 170, 182, 185, 187, 191, 197, 204, 206, 211, 222, 227, 231, 240, 241, 254, 258, 262, 268, 274, 286, 295, 299, 299, 304, 330, 331, 342, 347, 355, 360, 369, 396, 408, 413, 421, 428, 438, 443, 449, 469, 486, 492, 507, 514, 547, 564, 584, 591, 596, 621, 636, 669, 675, 679, 697, 698, 771, 785, 800, 814, 814, 824, 836, 836]}, "dispersion_cm-1": {"(ζ, 0, 0)": {"ζ = 0": [0, 0, 0, 27, 59, 73, 87, 89, 94, 97, 103, 104, 113, 121, 122, 126, 127, 140, 140, 143, 144, 148, 152, 156, 159, 169, 169, 184, 185, 193, 201, 204, 211, 212, 214, 230, 233, 240, 242, 247, 248, 264, 265, 265, 276, 279, 288, 292, 311, 317, 325, 329, 339, 345, 356, 368, 384, 385, 395, 406, 410, 419, 430, 445, 450, 457, 489, 492, 524, 531, 553, 555, 592, 596, 604, 615, 635, 636, 659, 668, 684, 737, 778, 782, 798, 808, 809, 811, 845, 855], "ζ = 1/4*": [32, 32, 39, 63, 67, 74, 80, 92, 98, 98, 103, 104, 110, 120, 122, 126, 132, 136, 139, 141, 141, 149, 155, 157, 160, 165, 174, 180, 186, 194, 200, 203, 207, 210, 219, 223, 229, 237, 239, 248, 254, 261, 266, 272, 280, 286, 287, 291, 316, 317, 319, 329, 339, 348, 354, 367, 383, 387, 392, 409, 412, 418, 429, 442, 453, 461, 484, 492, 521, 529, 549, 560, 592, 593, 602, 625, 631, 640, 647, 674, 689, 733, 770, 785, 798, 807, 812, 818, 843, 855], "ζ = 1/2": [42, 50, 60, 67, 71, 78, 86, 93, 94, 101, 102, 110, 114, 121, 122, 123, 131, 133, 138, 140, 147, 152, 158, 162, 163, 168, 173, 184, 184, 186, 190, 200, 206, 206, 219, 220, 223, 234, 246, 250, 255, 256, 266, 277, 279, 283, 291, 297, 311, 316, 323, 332, 341, 342, 359, 363, 379, 386, 395, 412, 412, 418, 428, 440, 455, 466, 480, 490, 519, 522, 550, 566, 586, 592, 601, 631, 637, 643, 648, 661, 699, 726, 768, 784, 795, 810, 819, 821, 838, 853]}, "(0, ζ, 0)": {"ζ = 0": [0, 0, 0, 27, 59, 73, 87, 89, 93, 97, 102, 104, 113, 121, 122, 126, 130, 140, 140, 143, 144, 148, 155, 156, 159, 168, 169, 184, 184, 192, 201, 204, 204, 211, 214, 228, 233, 238, 240, 248, 252, 264, 265, 271, 276, 281, 287, 288, 304, 317, 325, 327, 339, 351, 359, 368, 380, 384, 405, 406, 419, 426, 439, 445, 457, 470, 489, 499, 513, 524, 543, 553, 592, 596, 602, 619, 636, 658, 668, 684, 697, 707, 778, 785, 791, 804, 808, 811, 833, 845], "ζ = 1/4*": [23, 29, 39, 49, 53, 75, 79, 88, 89, 99, 104, 106, 110, 118, 123, 125, 130, 131, 138, 140, 143, 152, 157, 164, 165, 170, 172, 182, 183, 192, 199, 202, 207, 212, 214, 223, 229, 238, 240, 247, 250, 260, 264, 272, 275, 283, 288, 292, 306, 320, 324, 331, 342, 344, 356, 361, 375, 394, 404, 408, 421, 431, 439, 447, 456, 467, 489, 496, 514, 524, 543, 555, 590, 596, 601, 621, 634, 659, 670, 680, 697, 708, 771, 788, 796, 803, 808, 814, 832, 843], "ζ = 1/2": [35, 40, 55, 60, 64, 72, 73, 80, 92, 95, 102, 105, 112, 113, 122, 127, 128, 130, 136, 139, 142, 154, 165, 167, 169, 172, 178, 180, 185, 186, 195, 201, 203, 209, 216, 221, 228, 238, 241, 244, 251, 254, 262, 270, 281, 284, 289, 294, 312, 318, 327, 333, 339, 347, 351, 355, 370, 397, 404, 409, 423, 434, 444, 450, 452, 462, 491, 492, 514, 525, 543, 556, 589, 596, 600, 626, 629, 662, 672, 675, 698, 710, 767, 787, 801, 802, 808, 817, 831, 840]}, "(0, 0, ζ)": {"ζ = 0": [0, 0, 0, 33, 59, 73, 87, 88, 93, 97, 104, 105, 113, 121, 122, 126, 128, 140, 141, 143, 144, 148, 151, 156, 159, 168, 169, 184, 184, 191, 202, 204, 205, 211, 214, 232, 233, 236, 240, 248, 248, 264, 265, 266, 276, 282, 288, 293, 304, 317, 325, 326, 339, 343, 354, 368, 371, 384, 397, 406, 414, 419, 430, 445, 449, 457, 489, 508, 514, 524, 545, 553, 592, 596, 602, 631, 636, 656, 668, 679, 684, 721, 778, 787, 795, 807, 808, 811, 841, 845], "ζ = 1/4*": [15, 20, 28, 34, 59, 74, 80, 90, 94, 97, 100, 111, 113, 121, 123, 125, 130, 137, 141, 143, 145, 148, 153, 156, 159, 166, 169, 180, 186, 191, 201, 203, 206, 208, 215, 230, 232, 235, 245, 246, 250, 259, 266, 269, 276, 282, 289, 296, 307, 314, 320, 328, 342, 343, 352, 366, 372, 385, 397, 406, 415, 419, 430, 447, 448, 456, 488, 509, 514, 523, 546, 553, 592, 596, 604, 626, 639, 654, 671, 679, 681, 723, 778, 789, 795, 803, 809, 812, 840, 846], "ζ = 1/2": [24, 25, 32, 48, 60, 67, 81, 85, 94, 99, 100, 111, 116, 121, 122, 130, 131, 135, 136, 144, 144, 148, 157, 158, 159, 165, 166, 176, 188, 192, 199, 201, 206, 208, 215, 230, 232, 235, 246, 248, 249, 254, 266, 270, 279, 281, 291, 297, 309, 315, 316, 328, 343, 347, 348, 365, 373, 385, 396, 406, 416, 418, 430, 448, 449, 453, 487, 510, 514, 522, 547, 553, 592, 596, 606, 623, 642, 653, 674, 679, 679, 726, 777, 793, 796, 798, 809, 812, 839, 847]}}, "density_of_states": {"bin_width_cm-1": 50, "percent_of_modes": [3, 8, 13, 11, 10, 8, 7, 5, 7, 4, 3, 4, 3, 4, 1, 3, 5, 0]}, "mean_frequency_cm-1": 344, "mean_frequency_by_element_cm-1": {"Y": 176, "As": 236, "O": 429}, "debye_temperature_of_the_mean_frequency_K": 659, "widest_gap_cm-1": 19, "branch_groups": [{"branches": 72, "range_cm-1": [0, 566], "kinetic_energy_percent": {"O": 53, "As": 31, "Y": 17}}, {"branches": 3, "range_cm-1": [584, 606], "kinetic_energy_percent": {"O": 91}}, {"branches": 7, "range_cm-1": [614, 743], "kinetic_energy_percent": {"O": 87, "As": 13}}, {"branches": 8, "range_cm-1": [762, 857], "kinetic_energy_percent": {"O": 89, "As": 11}}], "zero_point_energy_meV_per_atom": 63.9, "vibrational_free_energy_meV_per_atom": {"50 K": 64, "100 K": 61, "200 K": 50, "298 K": 31, "600 K": -64, "1000 K": -245}, "vibrational_entropy_J_per_K_mol_atoms": {"50 K": 2.1, "100 K": 6.4, "200 K": 15.1, "298 K": 22.1, "600 K": 37.1, "1000 K": 49.3}, "isochoric_heat_capacity_J_per_K_mol_atoms": {"50 K": 3.9, "100 K": 9.2, "200 K": 15.8, "298 K": 19.3, "600 K": 23.1, "1000 K": 24.2}, "isochoric_specific_heat_at_298_K_J_per_g_K": 0.466, "mean_on_site_force_constant_N_per_m": {"Y": 200, "As": 399, "O": 221}, "rms_displacement_along_one_axis_at_298_K_Å": {"Y": 0.086, "As": 0.1, "O": 0.12}, "rms_displacement_along_one_axis_at_0_K_Å": {"Y": 0.038, "As": 0.041, "O": 0.063}, "rms_displacement_by_axis_at_298_K_Å": {"Y": {"a": 0.079, "b": 0.074, "c": 0.102}, "As": {"a": 0.113, "b": 0.093, "c": 0.092}, "O": {"a": 0.127, "b": 0.097, "c": 0.141}}}, "structure": {"cell": {"a": 6.7, "b": 7.444, "c": 9.613, "alpha": 95.73, "beta": 104.07, "gamma": 104.51}, "sites": [["Y", "2i", 0.2224, 0.0318, 0.409], ["Y", "2i", 0.2565, 0.5594, 0.3813], ["As", "2i", 0.1849, 0.2714, 0.0715], ["As", "2i", 0.2433, 0.4177, 0.7112], ["As", "2i", 0.3077, 0.8525, 0.7047], ["As", "2i", 0.3212, 0.743, 0.0846], ["O", "2i", 0.014, 0.729, 0.3332], ["O", "2i", 0.1001, 0.829, 0.0004], ["O", "2i", 0.1249, 0.6041, 0.645], ["O", "2i", 0.1274, 0.966, 0.6232], ["O", "2i", 0.1774, 0.5156, 0.1223], ["O", "2i", 0.2189, 0.247, 0.2528], ["O", "2i", 0.3427, 0.3743, 0.559], ["O", "2i", 0.3745, 0.8426, 0.2644], ["O", "2i", 0.4103, 0.8296, 0.5505]], "relaxed_in": "r²SCAN", "starting_structure": "a guess, made by putting other elements into another crystal's structure, and relaxing or resizing it with learned potentials"}, "ground_state": {"method": "r²SCAN", "program": "dft", "energy_above_hull_meV_per_atom": 8, "magnetic_order": "none"}, "notes_on_the_results": {"notes": ["The zone's boundary is listed only where a wave doubles the cell. The softest mode there has 41% of its kinetic energy on As, 35% on Y and 23% on O."]}, "run_times": {"this_property": ["r²SCAN single point, 415 runs: from 8 s (30 atoms, 32 k-points) to 80 s (60 atoms, 16 k-points) on 16 vCPUs, summing to 3.7 h.", "r²SCAN DFPT permittivity and Born charges with their ground state (30 atoms, 24 k-points, further k-points of its own for the field's response): 37 s on 16 vCPUs (Intel Xeon).", "phonopy, phonon spectrum and thermal properties from given force constants (30 atoms): 11 s on 4 vCPUs (AMD EPYC).", "phonopy, phonon density of states from given force constants (30 atoms): 5 s on 4 vCPUs (AMD EPYC).", "phonopy, phonon dispersion from given force constants (30 atoms): 2 s on 4 vCPUs (AMD EPYC).", "Together these used 59 vCPU-hours."]}}